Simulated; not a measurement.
{"formula": "RbRa4F10", "space_group": "I4/mmm", "property": "plasma frequency and Fermi velocity", "method": {"name": "r²SCAN", "program": "The DFT code and BoltzTraP2 26.3.1", "known_error": "In our tests on 28 metals, its plasma frequencies missed the measured ones by 13% in the median and were mostly too high, most of all in the magnets Fe and FeSn, at 1.7 and 2.6 times the measured."}, "notes": ["BoltzTraP2 interpolated the bands from 157 irreducible k-points. The sums over the Fermi surface are at 300 K, without spin–orbit coupling. The plasma frequency is Drude's, unscreened. All electrons are taken to have one mean free path λ, which isn't calculated. Correlations that make electrons heavier are left out.", "These are the figures of the magnetic order that is given, and can change much with that order.", "The remaining notes are on the crystal's structure and ground state.", "Nearly all the compounds of Ra from which the hull is built are copies of like elements' compounds, so a missing competing phase is likelier than usual.", "r²SCAN can give a metal moments that are too large, or that the real one lacks, and can choose the wrong order."], "caution": "Some of these results are doubtful; see the notes after them.", "structure": {"cell": {"a": 4.528, "c": 32.074}, "sites": [["Rb", "2a", 0, 0, 0], ["Ra", "4e", 0, 0, 0.2002], ["Ra", "4e", 0, 0, 0.4006], ["F", "4d", 0, 0.5, 0.25], ["F", "8g", 0, 0.5, 0.0553], ["F", "8g", 0, 0.5, 0.1508]], "relaxed_in": "r²SCAN", "starting_structure": "a guess, made by putting other elements into another crystal's structure, with its cell estimated from like compounds, by learned potentials and a fit to DFT's volumes"}, "values": {"plasma_frequency_eV": 0.47, "rms_fermi_velocity_1e5_m_per_s": 0.39, "resistivity_times_mean_free_path_1e-16_ohm_m2": 103, "lowest_plasma_frequency_eV": 0.1, "highest_plasma_frequency_eV": 0.57, "resistivity_times_mean_free_path_along_best_axis_1e-16_ohm_m2": 70.3, "resistivity_times_mean_free_path_along_worst_axis_1e-16_ohm_m2": null, "spin_polarisation_of_current_percent": -100}, "ground_state": {"method": "r²SCAN", "program": "dft", "energy_above_hull_meV_per_atom": 58, "magnetic_order": "ferromagnetic", "kind_of_order_is_decided_in_this_method": false}, "notes_on_the_results": {"notes": ["The plasma frequency is 0.57 eV in the ab plane and 0.10 along c, with a root mean square of 0.47.", "The resistivity times λ is 70.3 × 10⁻¹⁶ Ω m² in the ab plane and 1300 along c, with a harmonic mean of 103. A product of over 999 isn't given as a value, since it is only rough, and the k-mesh's noise can make it far too low.", "The mean plasma frequency is 0.00 eV for the majority spin and 0.47 eV for the minority spin, which add in squares. In these sums the two spins have 0.00 and 1.19 states per eV and atom. With one relaxation time, the current's spin polarisation is 100%, in favour of the minority spin.", "A plasma frequency under 0.2 eV may be mostly the k-mesh's noise.", "The remaining notes are on the crystal's structure and ground state.", "The magnetic order is undecided, since the lowest states are too close to rank with confidence.", "The ground state's Fermi level lies less than 0.1 eV below a gap of about 6.6 eV, with 1 hole between them for every 15 atoms. The crystal's carriers and moments are those of holes in its anions' p bands. A functional without exact exchange spreads such holes too far, and so can a hybrid on the same symmetric structure. A real crystal would probably trap them, on single anions or in bonds between two, and not be a magnetic metal.", "Spin–orbit coupling takes the ground state's density of states at the Fermi level from 0.96 to 0.65 per eV per atom. So large a change may come from a sharp peak, and is then unreliable."]}, "run_times": {"this_property": ["r²SCAN single point with band energies, 5 runs (15 atoms, 256 k-points, spin-polarised): from 58 s (bands at 72 k-points) to 2.9 min (bands at 157 k-points) on 16 vCPUs, summing to 8.1 min.", "BoltzTraP2, band interpolation and Boltzmann transport, 3 runs (15 atoms, 25 bands): from 6 s (30 irreducible k-points) to 7 s (72 irreducible k-points) on 4 vCPUs (Intel Xeon), summing to 19 s.", "Together these used 2.2 vCPU-hours."]}}